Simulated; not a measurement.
{"property": "local vibrational modes of a defect", "host": "silicon", "formula": "Si", "defect": "Te on a site of Si paired with an interstitial C", "symbol": "Te_Si–C_i", "charge": "+2", "space_group_of_the_host": "Fd-3m", "series": ["Local modes of an interstitial C paired with another defect, in silicon", "Local modes of Te_Si–C_i in silicon, by charge", "Local modes of Te_Si–C_i(+2) across hosts"], "method": "Every value is calculated by DFT, and not measured, in the plane-wave PAW program VASP 6.6.1, and is in the meta-GGA r²SCAN unless it's under another method's name. The cell has 216 sites, on the lattice of r²SCAN in our DFT code, with one mean-value k-point, a cutoff of 500 eV and the PAW files C_GW_new, Si and Te_GW. Its charge has a uniform background, and its forces no correction for that. Each run began with a rough one in PBEsol, from neutral atoms, whose mismatch in charge can set off a BRMIX warning there. The form and spin that it starts from were the lowest at this charge in HSE06, in a search of many sites, shapes and spins in our DFT code, on an earlier build, in which this charge is stable for some Fermi levels. That leaves out states whose carrier spreads into the host's bands. Such a search misses a lower form in about 4% of cases. r²SCAN relaxed that start, and moved the light atom (C#1) by ±0.02 Å along three axes. The other force constants began as the perfect supercell's in r²SCAN, with guessed springs for new bonds. Those that a local mode needs were then calculated, by further moves along it, until at least 95% of it lay along calculated moves. That analysis is by our own code. To compare methods, r²SCAN, the screened hybrid HSE06 and the GGAs PBEsol and RPBE were each set to relax the defect in a cell of 64 sites with one k-point, and to move it there along the highest of those modes, up to three (only the highest of a degenerate set), allowing for a small change in their shape. All keep that one lattice. Each method's own would change its values. There is no dispersion term, spin–orbit coupling, temperature or zero-point expansion of the lattice.", "lab_check": "For modes of heavier atoms, r²SCAN passed a check against 45 measured lines in semiconductors, with none in an oxide. It found no mode for one. Its harmonic values of the rest were 2.0% off on average and 9% at worst, and its changes between defects in one host were 8% off, with the right sign in 269 of the 270 that were over 3%. HSE06 was about 2% off, and PBEsol and RPBE 3 to 4% too low. Over both H and heavier atoms, 45 isotope shifts were 4.6% off. Most of the measured lines were read in abstracts, reviews and tables, and no mode in a gap of the host's bands was among them.", "known_error": "In four defects in silicon, a 2×2×2 k-mesh changed the local modes in this cell by at most 1.3%. But it changed the two of H beside Pt by 6% and 25%, and H beside Ag didn't converge on it, so a defect with a deep level and a soft bond can be much further off. Harder PAW files at 950 eV changed 115 defects' modes by 0.5% on average and 7% at most. Moving every atom changed three defects' by at most 0.2%. A mode near a band's edge can count as local in one cell and not in another, and one can be missed if it's weakly localised, above all in a gap, or if it lies mostly on a displaced neighbour. Under 1,000 cm⁻¹ HSE06's values, which come from its forces, are now and then rough. ", "definitions": "A local mode here lies outside the perfect crystal's phonon bands (over 1% above their top, or in a gap and 2.5% clear of them), and has at least 30% of its kinetic energy on the light atoms and their neighbours. The defect's other atoms may have modes of their own, which are given apart, and only where they were calculated and lie over 2% above the bands. The point group is that of the atoms within about 3 Å of the defect, to 0.05 Å. Modes that it makes degenerate are given as one, at their mean, since the cell's shape and its k-points can split them, and can lower the point group too. Wavenumbers are harmonic unless they're called anharmonic, and are for each element's commonest isotope. Whether a mode shows in infrared absorption or Raman scattering isn't calculated. A light atom's force constants and own wavenumbers are with every other atom held, along its three principal axes, and aren't lines of a spectrum. Its quartiles are those of the wavenumbers among which its kinetic energy along that axis is shared once all atoms move. Inside the host's bands these are rough, since they rest mostly on the perfect crystal's force constants, and are no sharp lines. A small v is a vacancy.", "structure_in_r²SCAN": {"shape": "One Te lies on a 4-fold site of Si, with 4 Si at 2.58 to 3.19 Å. One C lies between the sites, with 4 Si at 1.80 to 1.95 Å. Those two atoms are 4.80 Å apart.", "point_group": "C1", "atoms_Å": {"C#1": "0.000 0.000 0.000", "Si#2": "1.764 0.158 -0.304", "Si#3": "-0.974 -0.215 1.629", "Si#4": "-0.351 -1.000 -1.617", "Si#5": "-0.264 1.769 0.775", "Te#6": "-2.787 1.518 3.606", "Si#7": "2.895 -1.258 1.073", "Si#8": "2.682 1.650 -1.831", "Si#9": "-1.579 3.109 -0.542", "Si#10": "-2.913 -1.207 0.840"}, "largest_force_left_eV/Å": 0.008}, "electrons_in_r²SCAN": {"net_spin_μB": 0, "least_gap_within_one_spin_at_the_k_point_eV": 0.86, "energies_of_other_net_spins_above_it_unrelaxed_with_64_sites_and_one_k_point_eV": {"2 μB": 1.1}}, "top_of_the_host's_phonon_bands_in_r²SCAN": "519 cm⁻¹, from the force constants of a perfect cell of 216 sites.", "local_modes": [{"r²SCAN_wavenumber_cm⁻¹": 867, "degeneracy": 1, "lies": "67% above the host's phonon bands", "motion": "It mainly stretches Si#2–C#1.", "shares_of_its_kinetic_energy": {"C#1": 0.75, "Si#2": 0.21, "Si#3": 0.03}, "moves_for_a_longest_of_1": {"C#1": "-0.90 -0.02 0.43", "Si#2": "0.34 0.03 -0.05", "Si#3": "0.07 0.05 -0.10", "Si#5": "-0.01 -0.05 0.01"}, "changes_of_bonds_with_those_moves": {"C#1–Si#2": 1.3, "C#1–Si#3": -0.96, "C#1–Si#4": 0.22, "C#1–Si#5": -0.31}, "direction_of_C#1's_move": "20° from a ⟨110⟩ direction", "isotopes_in_r²SCAN": [{"change": "¹³C in place of ¹²C at C#1", "wavenumber_cm⁻¹": 841, "shift_cm⁻¹": -25.5}, {"change": "³⁰Si in place of ²⁸Si at Si#2", "wavenumber_cm⁻¹": 861, "shift_cm⁻¹": -5.9}], "by_method_with_64_sites_and_one_k_point_cm⁻¹": {"r²SCAN": 878, "HSE06": 899, "PBEsol": 856, "RPBE": 855}, "methods'_range_as_%_of_their_mean": 5.0}, {"r²SCAN_wavenumber_cm⁻¹": 710, "degeneracy": 1, "lies": "37% above the host's phonon bands", "shares_of_its_kinetic_energy": {"C#1": 0.72, "Si#5": 0.11, "Si#4": 0.06, "Si#3": 0.05, "Si#2": 0.04}, "moves_for_a_longest_of_1": {"C#1": "0.31 0.60 0.74", "Si#2": "-0.16 0.02 0.02", "Si#3": "0.05 0.08 -0.15", "Si#4": "-0.07 -0.07 -0.17", "Si#5": "0.02 -0.26 -0.03"}, "changes_of_bonds_with_those_moves": {"C#1–Si#2": -0.39, "C#1–Si#3": -0.57, "C#1–Si#4": 1.18, "C#1–Si#5": -1.05}, "direction_of_C#1's_move": "18° from a ⟨111⟩ direction", "isotopes_in_r²SCAN": [{"change": "¹³C in place of ¹²C at C#1", "wavenumber_cm⁻¹": 691, "shift_cm⁻¹": -19.6}], "by_method_with_64_sites_and_one_k_point_cm⁻¹": {"r²SCAN": 716, "HSE06": 730, "PBEsol": 724, "RPBE": 712}, "methods'_range_as_%_of_their_mean": 2.5}, {"r²SCAN_wavenumber_cm⁻¹": 554, "degeneracy": 1, "lies": "7% above the host's phonon bands", "motion": "It's mostly a motion of other atoms, with under a tenth of its kinetic energy on C#1.", "shares_of_its_kinetic_energy": {"Si#5": 0.31, "Si#3": 0.28, "Si#9": 0.1, "Si#10": 0.08, "C#1": 0.07, "Si#4": 0.07, "Si#2": 0.02}, "moves_for_a_longest_of_1": {"C#1": "0.18 0.25 0.66", "Si#2": "0.21 0.10 -0.11", "Si#3": "-0.55 -0.73 0.25", "Si#4": "-0.17 -0.02 -0.44", "Si#5": "-0.19 0.83 -0.53", "Si#7": "-0.05 0.01 0.04", "Si#8": "-0.03 -0.09 0.07", "Si#9": "0.32 -0.35 0.31", "Si#10": "0.45 0.20 0.02"}, "changes_of_bonds_with_those_moves": {"C#1–Si#2": 0.15, "C#1–Si#3": 0.14, "C#1–Si#4": 1.12, "C#1–Si#5": 0.1}, "isotopes_in_r²SCAN": [{"change": "¹³C in place of ¹²C at C#1", "wavenumber_cm⁻¹": 552, "shift_cm⁻¹": -1.7}], "by_method_with_64_sites_and_one_k_point_cm⁻¹": {"r²SCAN": 562, "HSE06": 569, "PBEsol": 546, "RPBE": 551}, "methods'_range_as_%_of_their_mean": 4.1}, {"r²SCAN_wavenumber_cm⁻¹": 541, "degeneracy": 1, "lies": "4% above the host's phonon bands", "motion": "It's mostly a motion of other atoms, with under a tenth of its kinetic energy on C#1.", "shares_of_its_kinetic_energy": {"Si#2": 0.41, "Si#7": 0.22, "Si#8": 0.14, "C#1": 0.06, "Si#3": 0.02}, "moves_for_a_longest_of_1": {"C#1": "0.10 -0.50 0.22", "Si#2": "-0.24 0.67 -0.70", "Si#3": "-0.03 0.10 -0.20", "Si#4": "0.04 -0.01 0.12", "Si#5": "-0.05 0.03 0.03", "Si#7": "0.19 -0.54 0.47", "Si#8": "0.07 -0.40 0.44", "Si#9": "0.00 0.03 0.06", "Si#10": "0.07 -0.04 0.02"}, "changes_of_bonds_with_those_moves": {"C#1–Si#3": -0.36, "C#1–Si#4": -0.16, "C#1–Si#5": 0.42}, "isotopes_in_r²SCAN": [{"change": "¹³C in place of ¹²C at C#1", "wavenumber_cm⁻¹": 540, "shift_cm⁻¹": -0.8}]}, {"r²SCAN_wavenumber_cm⁻¹": 529, "degeneracy": 1, "lies": "2% above the host's phonon bands", "motion": "It's mostly a motion of other atoms, with under a tenth of its kinetic energy on C#1.", "shares_of_its_kinetic_energy": {"Si#10": 0.23, "Si#3": 0.19, "Si#5": 0.1, "Si#9": 0.07, "C#1": 0.07, "Si#4": 0.02}, "moves_for_a_longest_of_1": {"C#1": "0.18 -0.64 0.47", "Si#2": "-0.17 -0.01 -0.02", "Si#3": "0.83 0.30 0.24", "Si#4": "-0.05 0.21 -0.21", "Si#5": "-0.47 0.34 -0.31", "Si#7": "-0.04 -0.07 0.05", "Si#9": "0.37 -0.21 0.36", "Si#10": "-0.98 -0.17 -0.08"}, "changes_of_bonds_with_those_moves": {"C#1–Si#2": -0.2, "C#1–Si#3": -0.64, "C#1–Si#4": 0.18, "C#1–Si#5": 0.67}, "isotopes_in_r²SCAN": [{"change": "¹³C in place of ¹²C at C#1", "wavenumber_cm⁻¹": 529, "shift_cm⁻¹": -0.7}]}], "light_atoms_in_r²SCAN": [{"atom": "C#1", "neighbours_Å": {"Si#2": 1.797, "Si#3": 1.91, "Si#4": 1.933, "Si#5": 1.949}, "principal_axes": [{"axis": "-0.88 0.00 0.47", "force_constant_eV/Å²": 25.9, "own_wavenumber_cm⁻¹": 767, "quartiles_cm⁻¹": [870, 870, 870]}, {"axis": "0.38 0.60 0.70", "force_constant_eV/Å²": 17.6, "own_wavenumber_cm⁻¹": 632, "quartiles_cm⁻¹": [550, 710, 710]}, {"axis": "-0.28 0.80 -0.53", "force_constant_eV/Å²": 8.59, "own_wavenumber_cm⁻¹": 441, "quartiles_cm⁻¹": [360, 460, 520]}]}], "bonds_by_method_with_64_sites_and_one_k_point_Å": {"C#1–Si#2": {"r²SCAN": 1.79, "HSE06": 1.785, "PBEsol": 1.804, "RPBE": 1.804}}, "host_crystal": {"primitive_cell_Å": ["0.0000 2.7221 -2.7221", "-2.7221 -2.7221 0.0000", "0.0000 2.7221 2.7221"], "supercell_matrices": {"216 sites": [[-3, -6, -3], [-3, 0, 3], [-3, 0, -3]], "64 sites": [[-2, -4, -2], [-2, 0, 2], [-2, 0, -2]]}}, "run_times": ["r²SCAN relaxation, force constants and local modes, in VASP, in the main cell (217 atoms): 7,334 s on 32 vCPUs (Intel Xeon).", "r²SCAN relaxation and displacements, in VASP, in the small cell (65 atoms): 585 s on 16 vCPUs (AMD EPYC).", "HSE06 relaxation and displacements, in VASP, in the small cell (65 atoms): 784 s on 16 vCPUs (AMD EPYC).", "PBEsol relaxation and displacements, in VASP, in the small cell (65 atoms): 156 s on 16 vCPUs (Intel Xeon).", "RPBE relaxation and displacements, in VASP, in the small cell (65 atoms): 162 s on 16 vCPUs (AMD EPYC).", "r²SCAN single point at another spin, in VASP, in the small cell (65 atoms): 71 s on 16 vCPUs (AMD EPYC)."]}